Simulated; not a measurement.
{"material": "R-3m RbDyO₂(10-14) on F-43m AlSb(110)", "family": "junctions of semiconductors and insulators", "design": {"substrate": "AlSb", "film": "RbDyO2", "fit": 1}, "method": "One abrupt interface between two stoichiometric slabs in vacuum, at 0 K, with the film strained to the substrate. Indices are on the axes of each space group's standard setting. Each crystal was relaxed beforehand in r²SCAN+rVV10 in VASP. The learned potential PET-MAD ranked its faces and endings, and with D3 chose the arrangement, and but for magnetic metals and some other magnets set the film's thinning and inner displacements and each slab's far face, which DFT holds as they are. r²SCAN+rVV10 in our DFT code (PAW, 480 eV, dipole correction) relaxed up to 6 Å on each side of the interface, and the same atoms of each slab alone, for up to three pairs of endings. The values are those of the pair with the highest work of separation less the cost of its two cuts, which is the potential's less what the bare slabs gain in DFT. Band edges are those of the unstrained bulk crystals in HSE06, plus any spin–orbit shift from r²SCAN in VASP, lined up by the atoms' potentials in each slab's middle, and followed to the interface along any field there.", "check_against_measurements": {"summary": "The valence offsets were compared with published measurements on 103 pairs, whatever face was measured, and the conduction offsets on 40, many of them derived from measured gaps. They were 0.91 and 0.93 eV off (root mean square). Half of the valence offsets were within 0.38 eV, but 19 missed by over 1 eV, and the worst by 3.9 eV. Sorted afterwards, those with a face that is said to be made neutral by a partly filled plane, or with a warning of a field, did no better than predicting no change, and those with a gap of over 6 eV were about 1.2 eV off. The work and the dipole are unchecked. About a fifth of the library was added after this comparison: most of its magnets, ordered alloys and semimetals, every crystal of over 24 atoms, and those with Pr, Nd or a noble gas.", "properties": {"valence offset": {"bar": "missed, with a mean error in a change of 0.92 eV, against a bar of 0.35 and 1.76 for predicting no change", "least_change_taken_as_resolved": "0.95 eV"}, "conduction offset": {"bar": "missed, with a mean error in a change of 0.70 eV, against a bar of 0.35 and 1.42 for predicting no change", "least_change_taken_as_resolved": "0.95 eV"}}}, "known_limit": "Where our DFT code holds a lanthanide's 4f shell in the core, it uses pslibrary's PAW files with an added f projector. That projector was set by agreement with VASP, so a repeat in VASP isn't wholly independent. Our DFT code often warns that a k-mesh, which is shifted off Γ, lacks the crystal's symmetry. For 107 bulk crystals with that warning, the HSE06 gaps were within 0.1 eV of VASP's. Its effect on the slabs is untested.", "warnings": ["The 4f electrons of Dy are held in the core, as for a trivalent atom, by pslibrary's PAW files with an added f projector that was set by agreement with VASP.", "Nothing tests how far the two crystals would react in time, or whether this interface could be grown. Other faces, endings or oxygen contents can give very different values."], "caution": "Some of these results are doubtful; see the notes after them.", "substrate": {"formula": "AlSb", "space_group": "F-43m", "lattice_lengths_A": [6.165, 6.165, 6.165], "face": "(110)", "cells_in_the_ending": 1, "outer_planes_before_relaxing": "AlSb, AlSb at 2.2 Å", "on_the_relaxed_bare_face": "each element's outermost atom lies at a depth of 0.0 Å for Sb and 0.8 Å for Al", "hse06_gap_eV": 1.55, "r2scan_rvv10_gap_without_spin_orbit_coupling_eV": 1.45, "spin_orbit_coupling_included": true, "bare_ionisation_energy_eV": 5.07, "bare_electron_affinity_eV": 3.51}, "film": {"formula": "RbDyO2", "space_group": "R-3m", "lattice_lengths_A": [3.466, 3.466, 19.428], "face": "(10-14)", "cells_in_the_ending": 1, "outer_planes_before_relaxing": "RbDyO, O at 0.5 Å, RbDyO at 2.7 Å", "on_the_relaxed_bare_face": "each element's outermost atom lies at a depth of 0.0 Å for Rb, 0.2 Å for O and 0.5 Å for Dy", "note": "The lattice lengths are the unstrained crystal's, and the bare levels the strained film's.", "hse06_gap_eV": 5.04, "r2scan_rvv10_gap_without_spin_orbit_coupling_eV": 4.04, "spin_orbit_coupling_included": true, "bare_ionisation_energy_eV": 4.79, "bare_electron_affinity_eV": -0.25}, "fit": "3 cells of RbDyO₂(10-14) on 3 of AlSb(110), with [20-2-1] along [1-1-2], in 80.6 Å² and 162 atoms; the film is strained by +2.7% and −0.8% in the plane and −0.2% along its normal", "values": {"valence_offset_eV": -2.76, "conduction_offset_eV": 0.72, "work_of_separation_J_per_m2": 0.79, "shortest_distance_across_A": 1.77, "interface_dipole_eV": -3.03, "alignment": "straddling (type I), with the lower conduction edge in AlSb and the higher valence edge in AlSb"}, "standard_errors": {}, "definitions": {"valence_offset_eV": "The film's valence edge less the substrate's.", "conduction_offset_eV": "The film's conduction edge less the substrate's.", "work_of_separation_J_per_m2": "The energy to part the interface into two relaxed slabs, with the film still strained.", "shortest_distance_across_A": "The shortest distance between an atom of the substrate and one of the film.", "interface_dipole_eV": "How far joining raises the film's levels against the substrate's, from where a common vacuum level puts them."}, "search": ["the learned potential PET-MAD, with D3's dispersion, relaxed 32 placings, and has a work of separation of 0.82 J/m² for this one", "AlSb ends, before relaxing and in one cell of its face, in AlSb, AlSb at 2.2 Å", "RbDyO₂ ends, before relaxing and in one cell of its face, in RbDyO, O at 0.5 Å, RbDyO at 2.7 Å", "the potential has no spin, and was given Y in place of Dy"], "other_endings": [], "bonding": "shortest distance across 1.77 Å (O–Al, the film's atom first); contacts within 1.17 times their covalent radii and 0.7 Å of both atoms' shortest: O–Al 2.5 per nm² at 1.77–1.79 Å, Dy–Sb 2.5 per nm² at 3.17–3.47 Å, Rb–Sb 6.2 per nm² at 3.39–3.78 Å, Rb–Al 2.5 per nm² at 3.61–3.86 Å", "structure": {"cell_A": [[4.359, 6.165, 0.0], [-8.719, 6.165, 0.0], [0.0, 0.0, 57.6]], "symbols": "Al Sb Al Sb Al Sb Al Sb Al Sb Al Sb Al Sb Al Sb Al Sb Al Sb Al Sb Al Sb Al Sb Al Sb Al Sb Al Sb Al Sb Al Sb Al Sb Al Sb Al Sb Al Sb Al Sb Al Sb Al Sb Al Sb Al Sb Al Sb Al Sb Al Sb Al Sb Al Sb Al Sb O Rb Dy O O Rb Dy O O Rb Dy O O Rb Dy O O Rb Dy O O Rb Dy O O Rb Dy O O Rb Dy O O Rb Dy O O Rb Dy O O Rb Dy O O Rb Dy O O Rb Dy O O Rb Dy O O Rb Dy O O Rb Dy O O Rb Dy O O Rb Dy O O Rb Dy O O Rb Dy O O Rb Dy O O Rb Dy O O Rb Dy O O Rb Dy O", "substrate_atoms": 66, "positions_from_the_learned_potential_A": [[-4.37, 6.65, 7.96], [-2.18, 7.9, 7.15], [-2.18, 9.22, 9.48], [-4.36, 10.77, 9.62], [-4.36, 6.19, 11.77], [-2.18, 7.74, 11.73], [-2.18, 9.25, 13.93], [-4.36, 10.79, 13.93], [-4.36, 6.17, 16.11], [-2.18, 7.71, 16.11], [-2.18, 9.25, 18.29], [-4.36, 10.79, 18.29], [-4.36, 6.17, 20.47], [-2.18, 7.71, 20.47], [-2.18, 9.25, 22.65], [-4.36, 10.79, 22.65], [-4.32, 6.13, 24.92], [-2.15, 7.7, 24.79], [-2.0, 9.32, 26.89], [-4.26, 10.73, 26.92], [-4.27, 6.7, 29.56], [-2.0, 7.95, 29.1], [-0.01, 0.49, 7.96], [-6.54, 7.9, 7.15], [-6.54, 9.22, 9.48], [0.0, 4.61, 9.62], [-0.0, 0.02, 11.77], [-6.54, 7.74, 11.73], [-6.54, 9.25, 13.93], [0.0, 4.62, 13.93], [0.0, 0.0, 16.11], [-6.54, 7.71, 16.11], [-6.54, 9.25, 18.29], [0.0, 4.62, 18.29], [-8.72, 6.17, 20.47], [-6.54, 7.71, 20.47], [2.18, 3.08, 22.65], [0.0, 4.62, 22.65], [-0.0, 0.03, 24.8], [-6.5, 7.69, 24.8], [2.19, 3.12, 26.92], [-0.12, 4.44, 26.97], [0.01, 0.58, 28.35], [-6.6, 8.09, 29.26], [-0.01, 6.65, 7.96], [-2.18, 1.73, 7.15], [-2.18, 3.06, 9.48], [-4.36, 4.61, 9.62], [-0.0, 6.19, 11.77], [-2.18, 1.57, 11.73], [-2.18, 3.08, 13.93], [-4.36, 4.62, 13.93], [0.0, 6.17, 16.11], [-2.18, 1.54, 16.11], [-2.18, 3.08, 18.29], [-4.36, 4.62, 18.29], [0.0, 6.17, 20.47], [-2.18, 1.54, 20.47], [-2.18, 3.08, 22.65], [-4.36, 4.62, 22.65], [-0.04, 6.1, 24.86], [2.12, 7.67, 24.79], [-2.35, 2.95, 27.02], [-4.31, 4.79, 27.28], [-0.39, 5.8, 29.23], [1.96, 7.37, 29.02], [-0.68, 2.26, 50.17], [2.14, 3.17, 50.45], [-0.02, 0.12, 49.9], [1.99, 6.04, 49.79], [4.24, 6.15, 47.74], [-0.21, 2.94, 47.53], [1.91, 5.93, 47.53], [2.53, 3.73, 47.24], [1.9, 5.92, 45.2], [0.32, 0.6, 44.95], [2.5, 3.68, 44.95], [0.19, 3.49, 44.69], [2.45, 3.61, 42.65], [2.32, 6.51, 42.4], [0.14, 3.43, 42.4], [0.74, 1.19, 42.14], [0.09, 3.36, 40.1], [2.87, 4.2, 39.85], [0.69, 1.12, 39.85], [2.74, 7.1, 39.6], [0.64, 1.05, 37.55], [0.51, 3.95, 37.3], [2.69, 7.03, 37.3], [3.29, 4.8, 37.05], [2.69, 6.98, 35.01], [1.09, 1.64, 34.81], [3.3, 4.79, 34.75], [0.94, 4.67, 34.36], [-5.39, 10.83, 32.42], [-2.74, 11.08, 31.03], [-5.04, 8.63, 32.29], [1.5, 2.5, 32.35], [-3.59, 4.32, 50.17], [-0.77, 5.23, 50.45], [-2.92, 2.18, 49.9], [-0.92, 8.1, 49.79], [1.34, 8.2, 47.74], [-3.12, 4.99, 47.53], [-1.0, 7.98, 47.53], [-0.37, 5.79, 47.24], [-1.01, 7.97, 45.2], [-2.59, 2.65, 44.95], [-0.41, 5.73, 44.95], [-2.72, 5.55, 44.69], [-0.46, 5.67, 42.65], [-0.59, 8.56, 42.4], [-2.77, 5.48, 42.4], [-2.17, 3.24, 42.14], [-2.81, 5.42, 40.1], [-0.04, 6.26, 39.85], [-2.22, 3.17, 39.85], [-0.16, 9.16, 39.6], [-2.27, 3.11, 37.55], [-2.4, 6.01, 37.3], [-0.21, 9.09, 37.3], [0.38, 6.85, 37.05], [-0.27, 9.05, 35.03], [-1.85, 3.67, 34.64], [0.39, 6.87, 34.71], [-1.95, 6.56, 34.26], [0.4, 6.97, 32.52], [-0.87, 1.27, 32.04], [1.12, 4.63, 32.16], [-0.74, 5.07, 30.8], [-6.5, 6.37, 50.17], [-3.68, 7.28, 50.45], [-5.83, 4.23, 49.9], [-3.82, 10.15, 49.79], [-1.57, 10.26, 47.74], [-6.02, 7.05, 47.53], [-3.9, 10.04, 47.53], [-3.28, 7.84, 47.24], [-3.91, 10.03, 45.2], [-5.5, 4.71, 44.95], [-3.32, 7.79, 44.95], [-5.62, 7.6, 44.69], [-3.36, 7.72, 42.65], [-3.49, 10.62, 42.4], [-5.67, 7.54, 42.4], [-5.07, 5.3, 42.14], [-5.72, 7.47, 40.1], [-2.95, 8.31, 39.85], [-5.12, 5.23, 39.85], [-3.07, 11.21, 39.6], [-5.17, 5.16, 37.55], [-5.3, 8.06, 37.3], [-3.12, 11.14, 37.3], [-2.52, 8.91, 37.05], [-3.18, 11.07, 35.02], [-4.84, 5.64, 34.41], [-2.55, 8.88, 34.74], [-4.88, 8.64, 34.47], [-2.71, 8.81, 32.51], [-3.7, 3.5, 31.19], [-1.76, 6.89, 32.08], [-4.18, 6.37, 31.32]], "relaxed_positions_A": [[-4.37, 6.65, 7.96], [-2.18, 7.9, 7.15], [-2.18, 9.22, 9.48], [-4.36, 10.77, 9.62], [-4.36, 6.19, 11.77], [-2.18, 7.74, 11.73], [-2.18, 9.25, 13.93], [-4.36, 10.79, 13.93], [-4.36, 6.17, 16.11], [-2.18, 7.71, 16.11], [-2.18, 9.25, 18.29], [-4.36, 10.79, 18.29], [-4.36, 6.17, 20.47], [-2.18, 7.71, 20.47], [-2.18, 9.25, 22.65], [-4.36, 10.79, 22.65], [-4.32, 6.14, 24.92], [-2.15, 7.71, 24.8], [-2.0, 9.32, 26.9], [-4.26, 10.74, 26.92], [-4.27, 6.68, 29.58], [-2.01, 7.94, 29.11], [-0.01, 0.49, 7.96], [-6.54, 7.9, 7.15], [-6.54, 9.22, 9.48], [0.0, 4.61, 9.62], [-0.0, 0.02, 11.77], [-6.54, 7.74, 11.73], [-6.54, 9.25, 13.93], [0.0, 4.62, 13.93], [0.0, 0.0, 16.11], [-6.54, 7.71, 16.11], [-6.54, 9.25, 18.29], [0.0, 4.62, 18.29], [-8.72, 6.17, 20.47], [-6.54, 7.71, 20.47], [2.18, 3.08, 22.65], [0.0, 4.62, 22.65], [-0.01, 0.04, 24.79], [-6.5, 7.69, 24.8], [2.19, 3.13, 26.91], [-0.13, 4.44, 26.98], [0.0, 0.57, 28.39], [-6.58, 8.08, 29.24], [-0.01, 6.65, 7.96], [-2.18, 1.73, 7.15], [-2.18, 3.06, 9.48], [-4.36, 4.61, 9.62], [-0.0, 6.19, 11.77], [-2.18, 1.57, 11.73], [-2.18, 3.08, 13.93], [-4.36, 4.62, 13.93], [0.0, 6.17, 16.11], [-2.18, 1.54, 16.11], [-2.18, 3.08, 18.29], [-4.36, 4.62, 18.29], [0.0, 6.17, 20.47], [-2.18, 1.54, 20.47], [-2.18, 3.08, 22.65], [-4.36, 4.62, 22.65], [-0.05, 6.09, 24.86], [2.11, 7.67, 24.79], [-2.34, 2.94, 27.02], [-4.29, 4.8, 27.3], [-0.37, 5.81, 29.25], [1.95, 7.37, 29.05], [-0.67, 2.27, 50.13], [2.15, 3.18, 50.42], [-0.01, 0.13, 49.87], [2.0, 6.05, 49.76], [4.25, 6.16, 47.71], [-0.2, 2.95, 47.5], [1.92, 5.94, 47.49], [2.55, 3.74, 47.21], [1.91, 5.93, 45.17], [0.33, 0.61, 44.92], [2.51, 3.69, 44.92], [0.2, 3.5, 44.66], [2.46, 3.62, 42.62], [2.33, 6.52, 42.37], [0.15, 3.44, 42.37], [0.75, 1.2, 42.11], [0.1, 3.37, 40.07], [2.88, 4.22, 39.82], [0.7, 1.13, 39.82], [2.75, 7.11, 39.56], [0.65, 1.07, 37.52], [0.52, 3.96, 37.27], [2.7, 7.05, 37.27], [3.3, 4.81, 37.01], [2.7, 6.99, 34.99], [1.11, 1.65, 34.8], [3.31, 4.79, 34.74], [0.95, 4.67, 34.36], [-5.38, 10.84, 32.41], [-2.75, 11.09, 31.07], [-5.03, 8.64, 32.29], [1.52, 2.52, 32.37], [-3.58, 4.33, 50.13], [-0.76, 5.24, 50.42], [-2.91, 2.19, 49.87], [-0.9, 8.11, 49.76], [1.35, 8.21, 47.71], [-3.1, 5.0, 47.5], [-0.99, 7.99, 47.49], [-0.36, 5.8, 47.21], [-0.99, 7.98, 45.17], [-2.58, 2.66, 44.92], [-0.4, 5.74, 44.92], [-2.7, 5.56, 44.66], [-0.45, 5.68, 42.62], [-0.58, 8.58, 42.37], [-2.75, 5.49, 42.37], [-2.15, 3.25, 42.11], [-2.8, 5.43, 40.07], [-0.03, 6.27, 39.82], [-2.2, 3.19, 39.82], [-0.15, 9.17, 39.56], [-2.25, 3.12, 37.52], [-2.38, 6.02, 37.27], [-0.2, 9.1, 37.27], [0.4, 6.86, 37.01], [-0.26, 9.06, 35.01], [-1.86, 3.67, 34.65], [0.39, 6.86, 34.7], [-1.94, 6.58, 34.28], [0.4, 6.96, 32.52], [-0.88, 1.29, 32.08], [1.13, 4.64, 32.16], [-0.73, 5.07, 30.81], [-6.49, 6.38, 50.13], [-3.66, 7.29, 50.42], [-5.82, 4.24, 49.87], [-3.81, 10.16, 49.76], [-1.56, 10.27, 47.71], [-6.01, 7.06, 47.5], [-3.89, 10.05, 47.49], [-3.27, 7.85, 47.21], [-3.9, 10.04, 45.17], [-5.49, 4.72, 44.92], [-3.3, 7.8, 44.92], [-5.61, 7.62, 44.66], [-3.35, 7.73, 42.62], [-3.48, 10.63, 42.37], [-5.66, 7.55, 42.37], [-5.06, 5.31, 42.11], [-5.71, 7.48, 40.07], [-2.93, 8.33, 39.82], [-5.11, 5.24, 39.82], [-3.06, 11.22, 39.56], [-5.16, 5.18, 37.52], [-5.29, 8.08, 37.27], [-3.11, 11.16, 37.27], [-2.51, 8.92, 37.01], [-3.17, 11.07, 35.0], [-4.83, 5.65, 34.39], [-2.55, 8.88, 34.72], [-4.87, 8.65, 34.46], [-2.69, 8.8, 32.52], [-3.76, 3.47, 31.24], [-1.78, 6.87, 32.08], [-4.18, 6.38, 31.34]], "largest_force_eV_per_A": 0.033}, "notes_on_the_results": {"warnings": ["The joined cell has rearranged, moving an atom of O in RbDyO₂ by 1.5 Å, and another search could end elsewhere."]}, "run_times": ["structure search with the learned potential PET-MAD and D3 (162 atoms): 258 s on 16 vCPUs (AMD EPYC).", "r²SCAN+rVV10 potentials and edges of a bulk crystal in our DFT code, 2 runs (2 to 4 atoms): 6 to 8 s each on 16 vCPUs (AMD EPYC).", "HSE06 band edges of a bulk crystal in our DFT code (2 atoms): 15 s on 16 vCPUs (AMD EPYC).", "HSE06 band edges of a bulk crystal in our DFT code (4 atoms): 16 s on 16 vCPUs (AMD EPYC).", "r²SCAN+rVV10 relaxation of a slab in our DFT code, 3 runs (66 to 162 atoms): 50 to 387 s each on 16 vCPUs (AMD EPYC, Intel Xeon).", "r²SCAN+rVV10 single point of a slab in our DFT code, 3 runs (66 to 162 atoms): 29 to 639 s each on 16 vCPUs (AMD EPYC, Intel Xeon)."]}